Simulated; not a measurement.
{"material": "R-3c AlF₃(0001) on P-1 In₄Sn₃O₁₂(001)", "family": "junctions of semiconductors and insulators", "design": {"substrate": "In4Sn3O12", "film": "AlF3", "fit": 1}, "method": "One abrupt interface between two stoichiometric slabs in vacuum, at 0 K, with the film strained to the substrate. Indices are on the axes of each space group's standard setting. Each crystal was relaxed beforehand in r²SCAN+rVV10 in VASP. The learned potential PET-MAD ranked its faces and endings, and with D3 chose the arrangement, and but for magnetic metals and some other magnets set the film's thinning and inner displacements and each slab's far face, which DFT holds as they are. r²SCAN+rVV10 in our DFT code (PAW, 480 eV, dipole correction) relaxed up to 6 Å on each side of the interface, and the same atoms of each slab alone, for up to three pairs of endings. The values are those of the pair with the highest work of separation less the cost of its two cuts, which is the potential's less what the bare slabs gain in DFT. Band edges are those of the unstrained bulk crystals in HSE06, plus any spin–orbit shift from r²SCAN in VASP, lined up by the atoms' potentials in each slab's middle, and followed to the interface along any field there.", "check_against_measurements": {"summary": "The valence offsets were compared with published measurements on 103 pairs, whatever face was measured, and the conduction offsets on 40, many of them derived from measured gaps. They were 0.91 and 0.93 eV off (root mean square). Half of the valence offsets were within 0.38 eV, but 19 missed by over 1 eV, and the worst by 3.9 eV. Sorted afterwards, those with a face that is said to be made neutral by a partly filled plane, or with a warning of a field, did no better than predicting no change, and those with a gap of over 6 eV were about 1.2 eV off. The work and the dipole are unchecked. About a fifth of the library was added after this comparison: most of its magnets, ordered alloys and semimetals, every crystal of over 24 atoms, and those with Pr, Nd or a noble gas.", "properties": {"valence offset": {"bar": "missed, with a mean error in a change of 0.92 eV, against a bar of 0.35 and 1.76 for predicting no change", "least_change_taken_as_resolved": "0.95 eV"}, "conduction offset": {"bar": "missed, with a mean error in a change of 0.70 eV, against a bar of 0.35 and 1.42 for predicting no change", "least_change_taken_as_resolved": "0.95 eV"}}}, "known_limit": "Our DFT code often warns that a k-mesh, which is shifted off Γ, lacks the crystal's symmetry. For 107 bulk crystals with that warning, the HSE06 gaps were within 0.1 eV of VASP's. Its effect on the slabs is untested.", "warnings": ["Only those faces of In₄Sn₃O₁₂ that have small cells were tried, so it may have one of lower energy.", "In₄Sn₃O₁₂ is an ordered cell, which stands for a crystal whose mixed atoms are usually disordered.", "Nothing tests how far the two crystals would react in time, or whether this interface could be grown. Other faces, endings or oxygen contents can give very different values."], "caution": "Some of these results are doubtful; see the notes after them.", "substrate": {"formula": "In4Sn3O12", "space_group": "P-1", "lattice_lengths_A": [6.178, 6.266, 12.492], "face": "(001)", "cells_in_the_ending": 1, "outer_planes_before_relaxing": "SnO₂, InO at 0.6 Å, O at 1.4 Å, InO at 1.9 Å", "on_the_relaxed_bare_face": "each element's outermost atom lies at a depth of 0.0 Å for O, 0.5 Å for Sn and 1.0 Å for In", "hse06_gap_eV": 2.78, "r2scan_rvv10_gap_without_spin_orbit_coupling_eV": 1.78, "spin_orbit_coupling_included": true, "bare_ionisation_energy_eV": 8.17, "bare_electron_affinity_eV": 5.39}, "film": {"formula": "AlF3", "space_group": "R-3c", "lattice_lengths_A": [4.795, 4.795, 12.48], "face": "(0001)", "cells_in_the_ending": 2, "outer_planes_before_relaxing": "F₃, Al₂ at 1.0 Å, F₆ at 2.1 Å", "on_the_relaxed_bare_face": "each element's outermost atom lies at a depth of 0.0 Å for F and 1.4 Å for Al", "note": "The lattice lengths are the unstrained crystal's, and the bare levels the strained film's.", "hse06_gap_eV": 10.75, "r2scan_rvv10_gap_without_spin_orbit_coupling_eV": 9.22, "spin_orbit_coupling_included": false, "bare_ionisation_energy_eV": 14.56, "bare_electron_affinity_eV": 3.81}, "fit": "4 cells of AlF₃(0001) on 2 of In₄Sn₃O₁₂(001), with [1-100] along [110], in 76.4 Å² and 296 atoms; the film is strained by −0.9% and −3.2% in the plane and +0.9% along its normal", "values": {"valence_offset_eV": -2.9, "conduction_offset_eV": 5.07, "work_of_separation_J_per_m2": 1.43, "shortest_distance_across_A": 1.74, "interface_dipole_eV": 3.48, "alignment": "straddling (type I), with the lower conduction edge in In₄Sn₃O₁₂ and the higher valence edge in In₄Sn₃O₁₂"}, "standard_errors": {"work_of_separation_J_per_m2": 0.01, "valence_offset_eV": 0.04, "conduction_offset_eV": 0.04, "interface_dipole_eV": 0.51}, "definitions": {"valence_offset_eV": "The film's valence edge less the substrate's.", "conduction_offset_eV": "The film's conduction edge less the substrate's.", "work_of_separation_J_per_m2": "The energy to part the interface into two relaxed slabs, with the film still strained.", "shortest_distance_across_A": "The shortest distance between an atom of the substrate and one of the film.", "interface_dipole_eV": "How far joining raises the film's levels against the substrate's, from where a common vacuum level puts them.", "standard_errors": "Rough allowances for tied endings, a field in a slab, charge in r²SCAN's bands or a semimetal's gap on the k-mesh. They aren't statistical, and leave out the method's own error."}, "search": ["the learned potential PET-MAD, with D3's dispersion, relaxed 96 placings of 6 pairs of endings, and has a work of separation of 1.36 J/m² for this one", "In₄Sn₃O₁₂ ends, before relaxing and in one cell of its face, in SnO₂, InO at 0.6 Å, O at 1.4 Å, InO at 1.9 Å", "AlF₃(0001) is made neutral by a partly filled outer plane, and ends, before relaxing and in 2 cells of its face, in F₃, Al₂ at 1.0 Å, F₆ at 2.1 Å"], "other_endings": ["in the same DFT with In₄Sn₃O₁₂ ending in InO₂, SnO at 0.7 Å, O at 1.5 Å, InO at 1.9 Å and AlF₃ ending in F, Al at 1.0 Å, F₅ at 2.1 Å, which ranks 0.06 J/m² behind: valence offset −2.81 eV, conduction offset +5.15 eV, dipole +2.46 eV and work of separation 1.45 J/m², with a bare ionisation energy of 8.27 eV for In₄Sn₃O₁₂, a bare ionisation energy of 13.54 eV for AlF₃ and Al–O nearest across (its joined cell's furthest atom, of F, moved 2.45 Å; less sure, for a rearranged joined cell, a rearranged bare slab and the start of a reaction or of mixing)", "in the same DFT with In₄Sn₃O₁₂ ending in InO, O at 0.5 Å, SnO at 1.3 Å, InO₂ at 1.9 Å (the cut goes through a plane of InO₂, and leaves it partly filled, with InO), which ranks 0.07 J/m² behind: valence offset −3.18 eV, conduction offset +4.79 eV, dipole +2.87 eV and work of separation 1.47 J/m², with a bare ionisation energy of 8.51 eV for In₄Sn₃O₁₂ and Al–O nearest across (its joined cell's furthest atom, of F, moved 2.61 Å; less sure, for a rearranged joined cell, a rearranged bare slab and the start of a reaction or of mixing)", "another pair of endings ties with the first, in this ranking or in the potential's alone, so its values could have come first"], "bonding": "shortest distance across 1.74 Å (Al–O, the film's atom first); contacts within 1.17 times their covalent radii and 0.7 Å of both atoms' shortest: Al–O 5.2 per nm² at 1.74–1.89 Å, F–In 5.2 per nm² at 2.04–2.32 Å, F–Sn 1.3 per nm² at 2.16 Å", "structure": {"cell_A": [[5.167, 6.184, 0.0], [-7.189, 6.184, 0.0], [0.0, 0.0, 57.6]], "symbols": "O O Sn O In O In O O Sn O O In O O Sn In O O O O In Sn O O In O O Sn O O In O In O Sn O O O O Sn O In O In O O Sn O O In O O Sn In O O O O In Sn O O In O O Sn O O In O In O Sn O O O O Sn O In O In O O Sn O O In O O Sn In O O O O In Sn O O In O O Sn O O In O In O Sn O O O O Sn O In O In O O Sn O O In O O Sn In O O O O In Sn O O In O O Sn O O In O In O Sn O O F F F Al Al F F F F F F Al Al F F F F F F Al Al F F F F F F Al Al F F F F F F Al Al F F F F F F Al Al F F F F F F Al Al F F F F F F Al Al F F F F F F Al Al F F F F F F Al Al F F F F F F Al Al F F F F F F Al Al F F F F F F Al Al F F F F F F Al Al F F F F F F Al Al F F F F F F Al Al F F F F F F Al Al F F F F F F Al Al F F F", "substrate_atoms": 152, "positions_from_the_learned_potential_A": [[-4.3, 7.82, 7.18], [-6.97, 6.44, 7.05], [-2.45, 7.24, 7.59], [-2.19, 9.36, 7.78], [2.94, 3.55, 8.09], [2.59, 5.56, 8.39], [-5.6, 6.72, 8.63], [1.41, 2.68, 9.19], [-1.89, 7.4, 9.56], [-0.46, 3.22, 9.72], [-0.2, 5.2, 9.95], [-3.47, 9.8, 10.27], [3.41, 5.78, 10.53], [-4.55, 7.0, 10.72], [0.32, 3.02, 11.61], [-4.8, 8.83, 11.59], [0.4, 5.58, 12.04], [2.31, 4.69, 12.25], [-1.66, 6.21, 12.25], [-5.54, 7.51, 13.14], [-3.33, 9.03, 13.15], [-1.44, 8.13, 13.33], [3.76, 4.86, 13.81], [-0.33, 4.61, 13.86], [-2.72, 6.71, 14.61], [-4.57, 7.95, 14.93], [2.43, 3.97, 15.12], [0.27, 2.34, 15.37], [0.49, 4.35, 15.75], [-5.32, 6.32, 16.19], [-2.43, 11.01, 16.26], [-1.69, 6.97, 16.52], [-3.55, 8.16, 16.83], [-3.77, 10.1, 17.6], [1.24, 4.09, 17.67], [-4.7, 6.85, 18.11], [0.48, 1.33, 18.22], [3.3, 6.0, 18.26], [-2.24, 10.14, 19.21], [-4.58, 8.62, 19.26], [0.6, 3.1, 19.36], [0.83, 5.86, 19.81], [4.83, 6.03, 19.87], [-1.57, 7.97, 20.64], [-3.43, 9.17, 20.95], [3.49, 5.13, 21.22], [1.21, 3.63, 21.29], [1.58, 5.61, 21.73], [-4.37, 7.62, 22.11], [-0.35, 5.98, 22.35], [0.46, 2.0, 22.54], [-2.39, 9.42, 22.86], [2.4, 5.34, 23.61], [-2.7, 11.27, 23.67], [-3.68, 8.0, 24.15], [-1.79, 7.1, 24.33], [1.43, 2.44, 24.33], [-3.44, 9.94, 25.26], [-0.2, 5.22, 25.19], [1.69, 4.36, 25.43], [0.67, 1.11, 25.84], [-4.46, 7.06, 25.99], [0.45, 2.91, 26.75], [-2.36, 10.37, 27.01], [-1.75, 6.32, 26.96], [2.28, 4.79, 27.53], [-3.57, 6.81, 27.81], [-3.42, 8.9, 28.24], [-5.42, 7.37, 28.63], [1.52, 3.28, 28.76], [-0.48, 4.24, 28.9], [-6.82, 6.33, 29.66], [-2.38, 6.88, 29.44], [-2.35, 8.86, 30.04], [-3.43, 9.96, 31.18], [0.08, 2.19, 30.83], [1.88, 7.82, 7.18], [-0.79, 6.44, 7.05], [3.73, 7.24, 7.59], [-1.18, 3.17, 7.78], [-3.24, 3.55, 8.09], [-3.58, 5.56, 8.39], [0.57, 6.72, 8.63], [0.4, 8.86, 9.19], [-0.88, 1.22, 9.56], [-1.47, 9.4, 9.72], [-1.21, 11.39, 9.95], [-2.46, 3.62, 10.27], [-2.76, 5.78, 10.53], [1.63, 7.0, 10.72], [-0.69, 9.2, 11.61], [1.38, 8.83, 11.59], [-5.78, 5.58, 12.04], [-3.87, 4.69, 12.25], [4.52, 6.21, 12.25], [0.64, 7.51, 13.14], [-2.32, 2.85, 13.15], [-0.43, 1.95, 13.33], [-2.41, 4.86, 13.81], [-1.34, 10.79, 13.86], [3.46, 6.71, 14.61], [1.61, 7.95, 14.93], [-3.75, 3.97, 15.12], [-0.74, 8.52, 15.37], [-0.52, 10.53, 15.75], [0.86, 6.32, 16.19], [-1.42, 4.83, 16.26], [-0.68, 0.78, 16.52], [2.63, 8.16, 16.83], [-2.76, 3.92, 17.6], [0.23, 10.27, 17.67], [1.47, 6.85, 18.11], [-0.53, 7.51, 18.22], [-2.87, 6.0, 18.26], [-1.23, 3.95, 19.21], [1.6, 8.62, 19.26], [-0.41, 9.29, 19.36], [-5.35, 5.86, 19.81], [-1.34, 6.03, 19.87], [-0.55, 1.79, 20.64], [-2.42, 2.99, 20.95], [-2.69, 5.13, 21.22], [0.2, 9.81, 21.29], [-4.6, 5.61, 21.73], [1.81, 7.62, 22.11], [-6.53, 5.98, 22.35], [-0.55, 8.18, 22.54], [-1.38, 3.24, 22.86], [-3.78, 5.34, 23.61], [-1.69, 5.09, 23.67], [2.5, 8.0, 24.15], [-0.78, 0.92, 24.33], [0.42, 8.62, 24.33], [-2.46, 3.75, 25.23], [-1.22, 11.43, 25.21], [-4.5, 4.36, 25.46], [-0.32, 7.28, 25.86], [1.76, 6.97, 25.9], [-0.56, 9.1, 26.76], [-1.35, 4.2, 26.93], [4.57, 6.37, 27.19], [-3.95, 4.84, 27.59], [2.58, 6.76, 27.78], [-2.41, 2.64, 28.03], [0.66, 7.17, 28.36], [0.57, 9.36, 28.77], [-1.4, 10.5, 28.98], [-0.47, 6.18, 29.8], [3.48, 6.81, 29.62], [-1.6, 2.7, 29.93], [-3.34, 3.04, 30.71], [-0.47, 8.54, 30.55], [0.81, 1.05, 50.55], [0.18, 4.74, 49.97], [2.69, 5.53, 50.32], [-6.27, 7.06, 48.95], [1.52, 5.33, 49.17], [1.67, 3.92, 48.07], [0.48, 6.34, 48.05], [-1.42, 4.6, 47.96], [-2.72, 2.42, 48.18], [-0.4, 1.63, 48.12], [2.88, 6.12, 47.96], [-4.51, 9.13, 46.97], [3.36, 7.49, 47.0], [0.03, 4.92, 45.93], [1.21, 2.66, 45.93], [3.06, 4.32, 45.91], [4.4, 6.47, 45.94], [1.96, 7.3, 45.92], [-1.31, 2.74, 45.99], [-0.04, 3.44, 44.89], [-2.85, 11.19, 44.87], [0.71, 6.63, 43.83], [3.11, 5.8, 43.83], [1.24, 4.14, 43.83], [-0.07, 1.99, 43.83], [-1.27, 4.25, 43.83], [2.02, 8.78, 43.83], [1.68, 5.52, 42.78], [-6.29, 7.07, 42.78], [2.65, 4.42, 41.73], [0.25, 5.25, 41.73], [2.13, 6.9, 41.73], [-1.73, 2.87, 41.73], [-0.54, 0.61, 41.73], [1.34, 2.27, 41.73], [-4.57, 9.13, 40.68], [3.4, 7.58, 40.68], [3.37, 6.11, 39.63], [2.18, 8.37, 39.63], [0.3, 6.72, 39.63], [-1.01, 4.57, 39.63], [1.39, 3.73, 39.63], [-0.49, 2.08, 39.63], [-2.85, 11.19, 38.58], [-0.04, 3.46, 38.58], [1.72, 7.0, 37.53], [2.91, 4.73, 37.54], [4.78, 6.39, 37.53], [0.93, 2.36, 37.53], [-1.47, 3.19, 37.54], [0.4, 4.84, 37.53], [1.68, 5.56, 36.47], [-6.32, 7.06, 36.48], [-2.69, 2.57, 35.37], [-0.32, 1.65, 35.36], [2.91, 6.28, 35.36], [1.56, 4.05, 35.49], [0.46, 6.37, 35.43], [-1.38, 4.71, 35.42], [3.41, 7.69, 34.25], [-4.63, 9.18, 34.48], [4.21, 6.47, 33.18], [2.03, 7.65, 33.13], [-1.12, 2.83, 33.2], [0.17, 4.96, 33.33], [1.3, 2.68, 33.22], [2.96, 4.43, 33.52], [0.76, 8.28, 31.93], [0.22, 3.56, 32.1], [-1.13, 4.53, 31.31], [0.95, 6.63, 31.25], [1.34, 4.27, 30.86], [-2.79, 4.14, 50.55], [-3.42, 7.83, 49.97], [-0.9, 8.62, 50.32], [-2.67, 3.97, 48.95], [-2.07, 8.43, 49.17], [-1.93, 7.01, 48.07], [-3.12, 9.43, 48.05], [-5.01, 7.69, 47.96], [-6.32, 5.51, 48.18], [-4.0, 4.72, 48.12], [-0.71, 9.21, 47.96], [-0.92, 6.04, 46.97], [-0.24, 10.58, 47.0], [-3.56, 8.01, 45.93], [-2.38, 5.75, 45.93], [-0.54, 7.42, 45.91], [0.81, 9.56, 45.94], [-1.64, 10.39, 45.92], [-4.9, 5.83, 45.99], [-3.63, 6.53, 44.89], [0.74, 8.1, 44.87], [-2.88, 9.72, 43.83], [-0.48, 8.89, 43.83], [-2.36, 7.23, 43.83], [-3.67, 5.08, 43.83], [-4.86, 7.34, 43.83], [-1.57, 11.87, 43.83], [-1.91, 8.61, 42.78], [-2.7, 3.98, 42.78], [-0.94, 7.51, 41.73], [-3.34, 8.34, 41.73], [-1.47, 10.0, 41.73], [-5.32, 5.96, 41.73], [-4.13, 3.7, 41.73], [-2.25, 5.36, 41.73], [-0.98, 6.04, 40.68], [-0.19, 10.68, 40.68], [-0.22, 9.21, 39.63], [-1.42, 11.46, 39.63], [-3.29, 9.81, 39.63], [-4.6, 7.66, 39.63], [-2.2, 6.83, 39.63], [-4.08, 5.17, 39.63], [0.75, 8.1, 38.58], [-3.64, 6.55, 38.58], [-1.88, 10.09, 37.53], [-0.69, 7.82, 37.54], [1.19, 9.48, 37.53], [-2.66, 5.45, 37.53], [-5.07, 6.28, 37.54], [-3.19, 7.93, 37.53], [-1.91, 8.61, 36.47], [-2.67, 4.0, 36.46], [-6.35, 5.56, 35.46], [-3.92, 4.75, 35.41], [-0.58, 9.26, 35.46], [-1.93, 7.17, 35.37], [-3.18, 9.44, 35.51], [-5.04, 7.76, 35.47], [-0.21, 10.64, 34.39], [-0.89, 6.07, 34.29], [0.63, 9.71, 33.08], [-1.73, 10.27, 33.51], [-4.94, 5.93, 33.47], [-3.65, 8.07, 33.52], [-2.4, 5.66, 33.35], [-0.42, 7.44, 33.24], [-2.89, 11.02, 32.43], [-3.62, 6.63, 32.5], [-4.49, 6.42, 31.07], [-1.56, 11.68, 31.54], [-2.32, 7.47, 31.74]], "relaxed_positions_A": [[-4.3, 7.82, 7.18], [-6.97, 6.44, 7.05], [-2.45, 7.24, 7.59], [-2.19, 9.36, 7.78], [2.94, 3.55, 8.09], [2.59, 5.56, 8.39], [-5.6, 6.72, 8.63], [1.41, 2.68, 9.19], [-1.89, 7.4, 9.56], [-0.46, 3.22, 9.72], [-0.2, 5.2, 9.95], [-3.47, 9.8, 10.27], [3.41, 5.78, 10.53], [-4.55, 7.0, 10.72], [0.32, 3.02, 11.61], [-4.8, 8.83, 11.59], [0.4, 5.58, 12.04], [2.31, 4.69, 12.25], [-1.66, 6.21, 12.25], [-5.54, 7.51, 13.14], [-3.33, 9.03, 13.15], [-1.44, 8.13, 13.33], [3.76, 4.86, 13.81], [-0.33, 4.61, 13.86], [-2.72, 6.71, 14.61], [-4.57, 7.95, 14.93], [2.43, 3.97, 15.12], [0.27, 2.34, 15.37], [0.49, 4.35, 15.75], [-5.32, 6.32, 16.19], [-2.43, 11.01, 16.26], [-1.69, 6.97, 16.52], [-3.55, 8.16, 16.83], [-3.77, 10.1, 17.6], [1.24, 4.09, 17.67], [-4.7, 6.85, 18.11], [0.48, 1.33, 18.22], [3.3, 6.0, 18.26], [-2.24, 10.14, 19.21], [-4.58, 8.62, 19.26], [0.6, 3.1, 19.36], [0.83, 5.86, 19.81], [4.83, 6.03, 19.87], [-1.57, 7.97, 20.64], [-3.43, 9.17, 20.95], [3.49, 5.13, 21.22], [1.21, 3.63, 21.29], [1.58, 5.61, 21.73], [-4.37, 7.62, 22.11], [-0.35, 5.98, 22.35], [0.46, 2.0, 22.54], [-2.39, 9.42, 22.86], [2.4, 5.34, 23.61], [-2.7, 11.27, 23.67], [-3.68, 8.0, 24.15], [-1.79, 7.1, 24.33], [1.43, 2.44, 24.33], [-3.44, 9.94, 25.26], [-0.2, 5.22, 25.18], [1.69, 4.35, 25.44], [0.67, 1.11, 25.84], [-4.46, 7.04, 25.97], [0.44, 2.91, 26.74], [-2.37, 10.37, 27.02], [-1.76, 6.32, 26.95], [2.28, 4.78, 27.53], [-3.58, 6.81, 27.8], [-3.42, 8.89, 28.23], [-5.46, 7.36, 28.56], [1.52, 3.27, 28.77], [-0.49, 4.23, 28.88], [-6.81, 6.33, 29.68], [-2.41, 6.85, 29.44], [-2.36, 8.85, 30.03], [-3.46, 9.98, 31.11], [0.07, 2.19, 30.81], [1.88, 7.82, 7.18], [-0.79, 6.44, 7.05], [3.73, 7.24, 7.59], [-1.18, 3.17, 7.78], [-3.24, 3.55, 8.09], [-3.58, 5.56, 8.39], [0.57, 6.72, 8.63], [0.4, 8.86, 9.19], [-0.88, 1.22, 9.56], [-1.47, 9.4, 9.72], [-1.21, 11.39, 9.95], [-2.46, 3.62, 10.27], [-2.76, 5.78, 10.53], [1.63, 7.0, 10.72], [-0.69, 9.2, 11.61], [1.38, 8.83, 11.59], [-5.78, 5.58, 12.04], [-3.87, 4.69, 12.25], [4.52, 6.21, 12.25], [0.64, 7.51, 13.14], [-2.32, 2.85, 13.15], [-0.43, 1.95, 13.33], [-2.41, 4.86, 13.81], [-1.34, 10.79, 13.86], [3.46, 6.71, 14.61], [1.61, 7.95, 14.93], [-3.75, 3.97, 15.12], [-0.74, 8.52, 15.37], [-0.52, 10.53, 15.75], [0.86, 6.32, 16.19], [-1.42, 4.83, 16.26], [-0.68, 0.78, 16.52], [2.63, 8.16, 16.83], [-2.76, 3.92, 17.6], [0.23, 10.27, 17.67], [1.47, 6.85, 18.11], [-0.53, 7.51, 18.22], [-2.87, 6.0, 18.26], [-1.23, 3.95, 19.21], [1.6, 8.62, 19.26], [-0.41, 9.29, 19.36], [-5.35, 5.86, 19.81], [-1.34, 6.03, 19.87], [-0.55, 1.79, 20.64], [-2.42, 2.99, 20.95], [-2.69, 5.13, 21.22], [0.2, 9.81, 21.29], [-4.6, 5.61, 21.73], [1.81, 7.62, 22.11], [-6.53, 5.98, 22.35], [-0.55, 8.18, 22.54], [-1.38, 3.24, 22.86], [-3.78, 5.34, 23.61], [-1.69, 5.09, 23.67], [2.5, 8.0, 24.15], [-0.78, 0.92, 24.33], [0.42, 8.62, 24.33], [-2.46, 3.74, 25.22], [-1.22, 11.43, 25.2], [-4.51, 4.36, 25.46], [-0.32, 7.27, 25.87], [1.76, 6.96, 25.89], [-0.57, 9.09, 26.76], [-1.36, 4.2, 26.92], [4.55, 6.36, 27.15], [-3.96, 4.83, 27.58], [2.58, 6.76, 27.77], [-2.42, 2.63, 28.01], [0.65, 7.15, 28.32], [0.56, 9.35, 28.75], [-1.41, 10.51, 28.97], [-0.48, 6.16, 29.78], [3.49, 6.81, 29.6], [-1.62, 2.69, 29.92], [-3.36, 3.03, 30.68], [-0.48, 8.51, 30.52], [0.78, 1.05, 50.5], [0.15, 4.74, 49.93], [2.66, 5.53, 50.28], [-6.3, 7.06, 48.9], [1.49, 5.33, 49.13], [1.64, 3.92, 48.02], [0.45, 6.34, 48.01], [-1.45, 4.6, 47.92], [-2.76, 2.42, 48.13], [-0.43, 1.62, 48.07], [2.85, 6.12, 47.92], [-4.54, 9.13, 46.93], [3.33, 7.49, 46.96], [0.0, 4.91, 45.89], [1.18, 2.66, 45.89], [3.03, 4.32, 45.87], [4.37, 6.47, 45.9], [1.93, 7.3, 45.88], [-1.34, 2.74, 45.95], [-0.07, 3.44, 44.85], [-2.88, 11.19, 44.83], [0.68, 6.63, 43.79], [3.08, 5.79, 43.79], [1.21, 4.14, 43.79], [-0.1, 1.99, 43.79], [-1.3, 4.25, 43.79], [1.99, 8.78, 43.79], [1.65, 5.52, 42.74], [-6.32, 7.07, 42.74], [2.62, 4.42, 41.69], [0.22, 5.25, 41.69], [2.1, 6.9, 41.69], [-1.76, 2.87, 41.69], [-0.57, 0.61, 41.69], [1.31, 2.26, 41.69], [-4.6, 9.13, 40.64], [3.37, 7.58, 40.64], [3.34, 6.11, 39.59], [2.15, 8.37, 39.59], [0.27, 6.72, 39.59], [-1.04, 4.57, 39.59], [1.36, 3.73, 39.59], [-0.52, 2.08, 39.59], [-2.88, 11.19, 38.54], [-0.07, 3.46, 38.54], [1.69, 6.99, 37.49], [2.88, 4.73, 37.49], [4.75, 6.39, 37.49], [0.9, 2.36, 37.49], [-1.5, 3.19, 37.49], [0.37, 4.84, 37.49], [1.65, 5.56, 36.44], [-6.34, 7.06, 36.45], [-2.71, 2.57, 35.33], [-0.35, 1.64, 35.32], [2.88, 6.27, 35.32], [1.52, 4.06, 35.46], [0.43, 6.37, 35.4], [-1.42, 4.71, 35.38], [3.38, 7.67, 34.23], [-4.66, 9.18, 34.46], [4.17, 6.46, 33.13], [2.0, 7.65, 33.11], [-1.15, 2.81, 33.16], [0.14, 4.95, 33.29], [1.27, 2.67, 33.2], [2.92, 4.42, 33.47], [0.74, 8.27, 31.92], [0.19, 3.55, 32.1], [-1.15, 4.53, 31.27], [0.95, 6.63, 31.22], [1.3, 4.27, 30.86], [-2.82, 4.14, 50.5], [-3.45, 7.83, 49.93], [-0.93, 8.62, 50.28], [-2.7, 3.97, 48.9], [-2.1, 8.43, 49.13], [-1.96, 7.01, 48.02], [-3.15, 9.43, 48.01], [-5.04, 7.69, 47.92], [-6.35, 5.51, 48.13], [-4.03, 4.72, 48.07], [-0.74, 9.21, 47.92], [-0.95, 6.04, 46.93], [-0.27, 10.58, 46.96], [-3.59, 8.01, 45.89], [-2.41, 5.75, 45.89], [-0.57, 7.41, 45.87], [0.78, 9.56, 45.9], [-1.67, 10.39, 45.88], [-4.93, 5.83, 45.95], [-3.66, 6.53, 44.85], [0.71, 8.1, 44.83], [-2.91, 9.72, 43.79], [-0.51, 8.89, 43.79], [-2.39, 7.23, 43.79], [-3.7, 5.08, 43.79], [-4.89, 7.34, 43.79], [-1.6, 11.87, 43.79], [-1.94, 8.61, 42.74], [-2.73, 3.98, 42.74], [-0.97, 7.51, 41.69], [-3.37, 8.34, 41.69], [-1.5, 9.99, 41.69], [-5.35, 5.96, 41.69], [-4.16, 3.7, 41.69], [-2.28, 5.36, 41.69], [-1.01, 6.04, 40.64], [-0.22, 10.68, 40.64], [-0.25, 9.2, 39.59], [-1.45, 11.46, 39.59], [-3.32, 9.81, 39.59], [-4.63, 7.66, 39.59], [-2.23, 6.83, 39.59], [-4.11, 5.17, 39.59], [0.72, 8.1, 38.54], [-3.67, 6.55, 38.54], [-1.91, 10.09, 37.49], [-0.72, 7.82, 37.49], [1.16, 9.48, 37.49], [-2.69, 5.45, 37.49], [-5.1, 6.28, 37.49], [-3.22, 7.93, 37.49], [-1.94, 8.61, 36.44], [-2.7, 4.0, 36.43], [-6.37, 5.57, 35.42], [-3.95, 4.74, 35.37], [-0.62, 9.26, 35.41], [-1.95, 7.18, 35.33], [-3.21, 9.45, 35.49], [-5.08, 7.76, 35.45], [-0.24, 10.64, 34.36], [-0.92, 6.07, 34.27], [0.59, 9.7, 33.04], [-1.77, 10.26, 33.48], [-4.97, 5.92, 33.42], [-3.68, 8.08, 33.51], [-2.43, 5.68, 33.31], [-0.43, 7.43, 33.21], [-2.93, 11.01, 32.4], [-3.66, 6.66, 32.49], [-4.56, 6.54, 31.05], [-1.55, 11.64, 31.53], [-2.37, 7.51, 31.72]], "largest_force_eV_per_A": 0.06}, "notes_on_the_results": {"warnings": ["AlF₃'s bare levels, and so the dipole, are those of its partly filled plane, and may be far from a real surface's. So may the line-up, where the crystals hardly bond.", "The joined cell has rearranged, moving an atom of O in In₄Sn₃O₁₂ by 1.4 Å and an atom of F in AlF₃ by 2.4 Å, and another search could end elsewhere.", "The crystals have begun to react or mix, and the values include that. These atoms have lost at least half of their shortest bonds to their own crystal, and are bonded to the other: 1 O of In₄Sn₃O₁₂ (from In to Al).", "Alone, the slab of AlF₃ has rearranged, moving an atom of F by 1.6 Å. Its bare levels are that slab's, and the work is measured against it."]}, "run_times": ["structure search with the learned potential PET-MAD and D3 (296 atoms): 2,259 s on 16 vCPUs (AMD EPYC).", "r²SCAN+rVV10 potentials and edges of a bulk crystal in our DFT code, 2 runs (8 to 38 atoms): 9 to 14 s each on 16 vCPUs (AMD EPYC).", "HSE06 band edges of a bulk crystal in our DFT code (38 atoms): 17 s on 60 vCPUs (AMD EPYC).", "HSE06 band edges of a bulk crystal in our DFT code (8 atoms): 10 s on 16 vCPUs (Intel Xeon).", "r²SCAN+rVV10 relaxation of a slab in our DFT code, 9 runs (144 to 296 atoms): 118 to 3,498 s each on 16 vCPUs (AMD EPYC, Intel Xeon).", "r²SCAN+rVV10 single point of a slab in our DFT code, 8 runs (144 to 296 atoms): 54 to 440 s each on 16 vCPUs (AMD EPYC, Intel Xeon)."]}